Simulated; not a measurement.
{"property": "energy of slip along a plane", "host": "SiC", "host_structure": "zinc-blende", "slip": "slip by 1/2[1 -1 0] on (1 1 1), in the shuffle set", "condition": "2×10²⁰ free electrons per cm³", "series": ["The slip by 1/2[1 -1 0] on (1 1 1), in the shuffle set in zinc-blende SiC, by free carriers"], "definition": "It's the generalised stacking-fault energy: the excess over the perfect crystal, for each unit of area, as the crystal above a plane slips on that below. Its highest value is the unstable fault energy, and isn't a dislocation's Peierls barrier. On the straight path the atoms and the cell relax only along the normal. Its second half mirrors its first. On the free path they also relax sideways, at right angles to the vector. No atom relaxes along the vector, and the plane keeps its smallest cell, so a lower route may exist. The carriers have a uniform background of opposite charge in place of dopants, in the neutral crystal's lattice. The smearing weakens their binding, and a deep level can draw only on the carriers of this short cell.", "method": "r²SCAN, with plane waves and PAW, in a leaning periodic cell of 18 atoms with no vacuum, and one slip plane in its 23 Å. The learned potential PET-MAD mapped 121 shifts, up to 1.1 Å to either side of the straight path, in the unstrained neutral crystal. Its lowest route gave the free path's starts. The plane waves faded out smoothly about a cutoff of 390 eV, with Gaussian smearing of 0.1 eV, and energies are taken to zero width. It was relaxed on 12×12×1 (generalised) k-points, and its energy is on 26×26×2 (generalised). The DFT code's search for lower electronic states ran on each final structure, and included magnetic ones. HSE06, PBEsol and LDA repeated the highest points as single points on r²SCAN's structures, at 390, 390 and 390 eV. The structures were scaled by 1.000 for PBEsol and 0.994 for LDA, which brings the pure host to that functional's own volume. HSE06 took the coarser mesh, and its energies add r²SCAN's change from that to the finer one. There is no spin–orbit coupling, and no vibration or temperature. Neighbours are listed out to 2.30 Å, or to 1.22 times the nearest one's distance if that is more.", "known_errors": "The energy of slip hasn't been checked against measurements. Cells half as long again moved six curves' tops by 0.3% on average. A search on a wider grid, with about four times the points, found no lower unbroken path for any of 20 curves drawn at random. The effect of strain or of carriers hasn't been checked against measurements.", "geometry_r2SCAN": {"vector_in_the_printed_cells_ang": [1.54, -2.668, 0.0], "its_length_ang": 3.08, "gap_between_the_atomic_planes_ang": 1.886}, "straight_path": {"highest_energy_mJ_per_m2": {"r2SCAN": 4147, "HSE06": 4218, "PBEsol": 3717, "LDA": 3837}, "agreement": "The methods agree on the sign. They span 501, or 13% of their mean size.", "its_share_of_the_vector": 0.5, "steepest_slope_r2SCAN_GPa": 43.49, "curve_r2SCAN": {"share_of_the_vector": [0.083, 0.167, 0.25, 0.333, 0.417, 0.5], "energy_mJ_per_m2": [216, 847, 1814, 2914, 3801, 4147], "restoring_stress_GPa": [16.72, 31.98, 42.15, 41.19, 25.56, 0.0], "expansion_along_the_normal_ang": [0.0, 0.01, 0.03, 0.07, 0.1, 0.12], "shortest_distance_across_the_plane_ang": ["Si–C 1.90", "Si–C 1.94", "Si–C 2.02", "Si–C 2.15", "Si–C 2.31", "Si–C 2.48"]}, "at_the_highest_point_r2SCAN": {"on_the_coarser_mesh_mJ_per_m2": 4139, "nearest_inequivalent_atoms": [{"element": "Si", "height_ang": -3.54, "neighbours_ang": "3 C at 1.886, 1 C at 1.893", "bader_charge_e": 2.87}, {"element": "C", "height_ang": -1.64, "neighbours_ang": "1 Si at 1.893, 3 Si at 1.901", "bader_charge_e": -2.82}, {"element": "Si", "height_ang": -0.97, "neighbours_ang": "3 C at 1.901", "bader_charge_e": 2.55}, {"element": "C", "height_ang": 0.97, "neighbours_ang": "3 Si at 1.885", "bader_charge_e": -2.62}, {"element": "Si", "height_ang": 1.6, "neighbours_ang": "3 C at 1.885, 1 C at 1.901", "bader_charge_e": 2.87}, {"element": "C", "height_ang": 3.5, "neighbours_ang": "3 Si at 1.884, 1 Si at 1.901", "bader_charge_e": -2.88}], "cell_ang": [[3.08, 0.0, 0.0], [1.54, 2.668, 0.0], [-0.77, 1.334, 22.754]], "atoms_ang": ["C 1.540 2.668 0.878", "Si 1.540 0.889 1.505", "C 1.540 0.889 3.393", "Si 3.080 1.779 4.022", "C 3.080 1.779 5.909", "Si 1.540 2.668 6.537", "C 1.540 2.668 8.430", "Si 1.540 0.889 9.100", "C 0.770 2.223 11.046", "Si 2.310 3.112 11.669", "C 2.310 3.112 13.570", "Si 2.310 1.334 14.192", "C 2.310 1.334 16.085", "Si 0.770 2.223 16.709", "C 0.770 2.223 18.600", "Si 2.310 3.112 19.226", "C 2.310 3.112 21.116", "Si 2.310 1.334 21.742"]}}, "free_path": {"highest_energy_mJ_per_m2": {"r2SCAN": 3800, "HSE06": 3826, "PBEsol": 3344, "LDA": 3451}, "agreement": "The methods agree on the sign. They span 482, or 13% of their mean size.", "its_share_of_the_vector": 0.5, "curve_r2SCAN": {"share_of_the_vector": [0.083, 0.167, 0.25, 0.333, 0.417, 0.5, 0.583, 0.667, 0.75, 0.833, 0.917], "energy_mJ_per_m2": [214, 829, 1743, 2747, 3523, 3800, 3523, 2747, 1743, 829, 214], "restoring_stress_GPa": [16.54, 30.73, 39.16, 36.88, 21.62, 0.0, -21.62, -36.88, -39.16, -30.73, -16.54], "expansion_along_the_normal_ang": [0.0, 0.01, 0.02, 0.03, 0.05, 0.06, 0.05, 0.03, 0.02, 0.01, 0.0], "move_to_the_side_ang": [-0.02, -0.08, -0.17, -0.28, -0.38, -0.43, -0.38, -0.28, -0.17, -0.08, -0.02], "shortest_distance_across_the_plane_ang": ["Si–C 1.90", "Si–C 1.94", "Si–C 2.02", "Si–C 2.13", "Si–C 2.29", "Si–C 2.46", "Si–C 2.29", "Si–C 2.13", "Si–C 2.02", "Si–C 1.94", "Si–C 1.90"]}, "at_the_highest_point_r2SCAN": {"on_the_coarser_mesh_mJ_per_m2": 3793, "nearest_inequivalent_atoms": [{"element": "Si", "height_ang": -3.49, "neighbours_ang": "4 C at 1.887", "bader_charge_e": 2.88}, {"element": "C", "height_ang": -1.6, "neighbours_ang": "1 Si at 1.865, 1 Si at 1.888, 2 Si at 1.914", "bader_charge_e": -2.84}, {"element": "Si", "height_ang": -0.94, "neighbours_ang": "1 C at 1.865, 2 C at 1.914", "bader_charge_e": 2.59}, {"element": "C", "height_ang": 0.94, "neighbours_ang": "1 Si at 1.873, 2 Si at 1.897", "bader_charge_e": -2.65}, {"element": "Si", "height_ang": 1.58, "neighbours_ang": "1 C at 1.873, 3 C at 1.897", "bader_charge_e": 2.87}, {"element": "C", "height_ang": 3.48, "neighbours_ang": "3 Si at 1.885, 1 Si at 1.897", "bader_charge_e": -2.88}], "cell_ang": [[3.08, 0.0, 0.0], [1.54, 2.668, 0.0], [-1.144, 1.118, 22.693]], "atoms_ang": ["C 1.548 2.672 0.911", "Si 1.548 0.894 1.540", "C 1.548 0.894 3.426", "Si 3.088 1.783 4.056", "C 3.089 1.784 5.942", "Si 1.550 2.673 6.572", "C 1.508 2.649 8.460", "Si 1.478 0.853 9.122", "C 0.409 2.015 11.008", "Si 1.935 2.896 11.646", "C 1.945 2.901 13.542", "Si 1.944 1.122 14.166", "C 1.945 1.123 16.058", "Si 0.404 2.012 16.683", "C 0.404 2.012 18.573", "Si 1.944 2.901 19.199", "C 1.944 2.901 21.088", "Si 1.944 1.122 21.716"]}}, "perfect_crystal_r2SCAN": {"space_group": "F-43m (216)", "unstrained_cell_to_which_the_indices_refer": {"a_ang": 4.356, "b_ang": 4.356, "c_ang": 4.356, "alpha": 90.0, "beta": 90.0, "gamma": 90.0}, "bulk_modulus_at_fixed_shape_and_sites_GPa": 227, "unstrained_gap_eV": 1.72, "atoms": [{"element": "C", "neighbours_ang": "4 Si at 1.886", "bader_charge_e": -2.89}, {"element": "Si", "neighbours_ang": "4 C at 1.886", "bader_charge_e": 2.89}]}, "run_times": ["r²SCAN relaxation of the perfect crystal, in the DFT code (2 atoms): 8 s on 8 vCPUs (AMD EPYC).", "a search of paths of slip on the learned potential PET-MAD (10 atoms): 26 s on 16 vCPUs (Intel Xeon).", "r²SCAN single points of the perfect crystal, in the DFT code (18 atoms): 50 s on 8 vCPUs (Intel Xeon).", "r²SCAN relaxations and single points along a slip, in the DFT code, 3 runs (18 atoms): 117 to 2,010 s each on 16 vCPUs (AMD EPYC, Intel Xeon, Intel Xeon 6975P-C).", "HSE06 single points on r²SCAN's structures, in the DFT code (18 atoms): 200 s on 16 vCPUs (Intel Xeon 6975P-C).", "PBEsol search for the perfect crystal's volume, in the DFT code (2 atoms): 3 s on 8 vCPUs (AMD EPYC).", "PBEsol single points on r²SCAN's structures, in the DFT code (18 atoms): 121 s on 16 vCPUs (Intel Xeon 6975P-C).", "LDA search for the perfect crystal's volume, in the DFT code (2 atoms): 4 s on 8 vCPUs (AMD EPYC).", "LDA single points on r²SCAN's structures, in the DFT code (18 atoms): 146 s on 16 vCPUs (AMD EPYC 9755)."]}